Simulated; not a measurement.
{"material": "amorphous Si₆₈Al₂₆Sc₆ oxynitride with 35% N", "family": "silicate, aluminate and oxynitride glasses", "design": {"Al": 26, "Mg": 0, "Sr": 0, "La": 0, "Y": 0, "Sc": 6, "Ta": 0, "Ti": 0, "nitrogen": 35}, "nominal_atomic_percent": {"Si": 26.5, "Al": 10.13, "Sc": 2.34, "O": 39.67, "N": 21.36}, "method": "One small cell of this glass, which a learned potential quenched from the melt. r²SCAN in the DFT code relaxed the atoms without spin, in a cell whose volume the potential had set, and HSE06 was run on the result. A gap lies between a cell's highest filled and lowest empty levels at Γ, so tail and defect states count. The formation energy is from the elements' crystals and O₂ and N₂ molecules, with no correction. The quench is many orders of magnitude faster than any real melt's, and the glass has no hydrogen or pores, so a deposited film may be denser or lighter. This composition may crystallise, unmix or lose nitrogen when it is really melted.", "check_against_measurements": "None of these values has been checked against measurements.", "atoms_in_the_cell": {"Al": 8, "N": 18, "O": 32, "Sc": 2, "Si": 22}, "shows_crystalline_order": false, "formation_energy_ev_per_atom": -2.23, "r2scan_gap_ev": 2.258, "hse06_gap_ev": 3.488, "relaxation": {"converged": true, "steps": 6, "energy_change_ev": -0.194, "largest_force_left_ev_per_angstrom": 0.044}, "structure_from_the_learned_potential": {"cubic_cell_side_angstrom": 10.065, "positions_angstrom": {"Al": [[0.718, 0.869, 4.584], [9.949, 9.834, 1.892], [0.057, 8.005, 5.183], [5.132, 8.654, 3.367], [4.082, 1.438, 7.881], [4.97, 4.824, 0.749], [7.148, 3.881, 3.192], [3.424, 3.174, 5.454]], "N": [[0.589, 1.17, 2.811], [8.366, 2.734, 2.246], [6.789, 1.17, 6.631], [2.267, 4.692, 5.537], [8.551, 7.929, 4.199], [4.665, 2.846, 6.778], [0.673, 2.888, 0.544], [3.057, 7.404, 6.381], [4.097, 0.12, 6.386], [3.641, 1.831, 1.256], [5.542, 4.007, 2.256], [0.642, 4.052, 3.171], [3.098, 4.396, 0.391], [9.771, 9.716, 0.116], [7.01, 8.45, 9.494], [7.536, 3.698, 7.378], [6.236, 9.678, 4.422], [9.054, 0.257, 5.217]], "O": [[8.315, 4.606, 9.815], [2.465, 6.734, 1.664], [1.608, 2.274, 5.266], [5.314, 9.128, 1.495], [0.152, 4.195, 8.23], [4.621, 7.715, 8.545], [6.844, 6.211, 8.059], [9.537, 1.886, 7.326], [5.316, 6.561, 0.749], [8.165, 0.02, 2.566], [6.731, 3.362, 4.838], [2.247, 9.13, 7.945], [6.349, 8.566, 6.813], [3.393, 8.631, 3.356], [8.11, 5.446, 3.222], [0.54, 5.538, 0.557], [1.444, 9.438, 5.352], [7.545, 7.567, 1.808], [0.8, 8.422, 2.403], [2.262, 6.666, 9.062], [7.483, 0.935, 0.206], [2.504, 1.924, 8.855], [2.824, 9.307, 0.846], [5.746, 4.197, 9.389], [5.936, 1.432, 2.323], [8.699, 9.768, 7.936], [4.685, 0.458, 9.248], [9.649, 3.941, 5.649], [1.199, 6.811, 4.277], [0.479, 6.929, 6.527], [5.89, 7.091, 3.662], [3.928, 2.566, 3.905]], "Sc": [[0.831, 0.52, 8.772], [0.178, 6.053, 2.711]], "Si": [[4.703, 2.565, 2.5], [1.841, 6.315, 5.771], [6.225, 7.708, 8.161], [7.466, 1.39, 1.782], [9.902, 4.235, 9.832], [7.449, 6.937, 3.337], [0.06, 2.691, 2.263], [7.075, 4.703, 8.688], [3.095, 7.612, 8.096], [8.435, 0.757, 6.723], [9.207, 3.521, 7.13], [2.793, 9.127, 6.263], [2.503, 2.785, 0.286], [7.914, 9.549, 4.168], [6.334, 2.86, 6.335], [2.197, 5.796, 0.356], [4.156, 0.244, 0.678], [5.777, 9.918, 6.047], [6.265, 7.834, 0.836], [2.412, 8.317, 2.121], [0.989, 3.797, 4.812], [8.207, 9.691, 9.538]]}}, "structure_relaxed_by_dft": {"cubic_cell_side_angstrom": 10.065, "positions_angstrom": {"Al": [[0.717, 0.871, 4.592], [9.98, 9.852, 1.91], [0.031, 7.959, 5.174], [5.124, 8.637, 3.378], [4.103, 1.458, 7.899], [4.988, 4.824, 0.75], [7.136, 3.9, 3.206], [3.477, 3.207, 5.453]], "N": [[0.614, 1.183, 2.82], [8.361, 2.752, 2.26], [6.776, 1.17, 6.655], [2.274, 4.69, 5.549], [8.529, 7.95, 4.205], [4.672, 2.873, 6.801], [0.661, 2.87, 0.552], [3.056, 7.405, 6.343], [4.096, 0.112, 6.399], [3.641, 1.839, 1.276], [5.537, 4.016, 2.259], [0.658, 4.032, 3.193], [3.107, 4.39, 0.369], [9.778, 9.717, 0.124], [6.992, 8.469, 9.492], [7.532, 3.719, 7.377], [6.222, 9.694, 4.421], [9.038, 0.279, 5.216]], "O": [[8.313, 4.604, 9.828], [2.481, 6.734, 1.634], [1.596, 2.271, 5.275], [5.299, 9.129, 1.511], [0.151, 4.175, 8.227], [4.615, 7.711, 8.515], [6.841, 6.22, 8.079], [9.513, 1.893, 7.308], [5.34, 6.566, 0.726], [8.187, 0.038, 2.563], [6.72, 3.337, 4.838], [2.233, 9.126, 7.927], [6.372, 8.574, 6.807], [3.388, 8.619, 3.341], [8.124, 5.466, 3.221], [0.547, 5.516, 0.542], [1.429, 9.426, 5.347], [7.544, 7.583, 1.799], [0.823, 8.442, 2.39], [2.276, 6.651, 9.038], [7.499, 0.934, 0.215], [2.495, 1.91, 8.875], [2.841, 9.314, 0.836], [5.749, 4.195, 9.389], [5.942, 1.433, 2.336], [8.735, 9.78, 7.953], [4.696, 0.467, 9.259], [9.645, 3.945, 5.639], [1.164, 6.769, 4.259], [0.476, 6.903, 6.517], [5.88, 7.076, 3.647], [3.95, 2.542, 3.929]], "Sc": [[0.788, 0.525, 8.793], [0.182, 5.943, 2.714]], "Si": [[4.71, 2.575, 2.516], [1.834, 6.31, 5.75], [6.219, 7.71, 8.156], [7.458, 1.408, 1.785], [9.89, 4.213, 9.821], [7.444, 6.947, 3.325], [0.046, 2.683, 2.264], [7.065, 4.705, 8.694], [3.085, 7.618, 8.07], [8.421, 0.762, 6.725], [9.197, 3.534, 7.123], [2.788, 9.128, 6.253], [2.512, 2.781, 0.29], [7.906, 9.565, 4.16], [6.329, 2.868, 6.341], [2.201, 5.786, 0.339], [4.168, 0.254, 0.688], [5.772, 9.926, 6.049], [6.258, 7.854, 0.836], [2.416, 8.317, 2.093], [1.003, 3.786, 4.848], [8.201, 9.687, 9.543]]}}, "run_times": ["a learned potential's quench at 7 K/ps in LAMMPS, 4 melts to a run, 4 runs (398 to 403 atoms): 3,384 to 3,485 s each on 4 vCPUs (AMD EPYC).", "a learned potential's quench of 6 small cells in LAMMPS (82 atoms): 400 s on 4 vCPUs (AMD EPYC).", "r²SCAN relaxation, 6 runs (77 to 82 atoms): 23 to 43 s each on 16 vCPUs (Intel Xeon).", "r²SCAN single point, 6 runs (77 to 82 atoms): 6 to 11 s each on 16 vCPUs (Intel Xeon).", "HSE06 single point, 6 runs (77 to 82 atoms): 17 to 23 s each on 16 vCPUs (Intel Xeon)."]}